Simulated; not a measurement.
{"formula": "LaScSn", "space_group": "I4/mmm", "property": "orbital make-up of the electronic states", "method": {"name": "r²SCAN, with Löwdin's projections of the states", "program": "our DFT code", "known_error": "In our tests on 61 crystals, our DFT code and VASP agreed within 0.05 eV on a centre and 1 point on a share nine times in ten, but another choice of orbitals often changes a share by 10 to 60% of itself, and typically moves a centre by 0.1 eV, or by 0.3 for an early metal's d and 0.7 for a metal's p."}, "notes": ["Our DFT code projects the states on free atoms' orbitals, made orthogonal by Löwdin's method, and our own script averages over energy, so counts and shares are approximate.", "A shell's centre is the mean energy of the middle 80% of its filled states, over all its element's atoms, and its marks are the means around their 10% and 90% points. Its count includes its share of the bonds, so a formally empty shell has one too.", "Energies are from the Fermi level, and states are counted down to −12 eV, or −17 for La 5d, Sc 3d, Sn 5s and Sn 5p. A shell may have gaps between its marks, so its centre is a mean and needn't be a level. Weight in a distant band can pull a mark far out, and the centre too.", "Densities of states are of both spins, and are converged to about 5%, except beside narrow peaks and in dips. Those at the Fermi level are averaged over about 0.1 eV, so beside a steep edge they take in its tail.", "The rest of the states lies in shells that aren't named, such as most elements' outer s, or in no orbital, as between the atoms. Most metals' empty p shells aren't projected on, so their neighbours' counts and shares take in part of that weight.", "The d shells of La and Sc are wide enough to take in part of the neighbours' states, so their weight in the filled states and at the Fermi level can be too high.", "The f shell of La is empty in the free atom, so its count is mixed in from other states, and its weight in the filled states and at the Fermi level depends much on the projection.", "These states are calculated without spin–orbit coupling, which would split Sn 5p.", "The remaining notes are on the crystal's structure and ground state.", "r²SCAN can give a metal moments that are too large, or that the real one lacks, and can choose the wrong order."], "structure": {"cell": {"a": 4.575, "c": 17.012}, "sites": [["La", "4e", 0, 0, 0.1756], ["Sc", "4c", 0, 0.5, 0], ["Sn", "4e", 0, 0, 0.379]], "relaxed_in": "r²SCAN", "starting_structure": "a guess, made by putting other elements into another crystal's structure, and relaxing or resizing it with learned potentials"}, "values": {"filled_shells": {"La 5d": {"electrons_per_atom": 2.2, "centre_eV": -1.46, "lower_mark_eV": -4.9, "upper_mark_eV": -0.3}, "La 4f": {"electrons_per_atom": 0.1, "centre_eV": -1.18, "lower_mark_eV": -3.4, "upper_mark_eV": -0.3}, "Sc 3d": {"electrons_per_atom": 1.7, "centre_eV": -1.25, "lower_mark_eV": -3.9, "upper_mark_eV": -0.2}, "Sn 5s": {"electrons_per_atom": 1.4, "centre_eV": -7.25, "lower_mark_eV": -7.8, "upper_mark_eV": -5.9}, "Sn 5p": {"electrons_per_atom": 3.2, "centre_eV": -1.87, "lower_mark_eV": -3.1, "upper_mark_eV": -0.9}}, "states_at_the_fermi_level_per_eV_per_atom": 0.55, "mean_states_per_eV_per_atom_in_ranges_from_the_fermi_level": {"−1.5 to 0 eV": 0.91, "−0.3 to 0 eV": 0.61, "0 to 0.3 eV": 0.55, "0 to 1.5 eV": 1.08}, "shares_at_the_fermi_level_percent": {"Sc 3d": 54, "La 5d": 29, "Sn 5p": 5, "La 4f": 2, "the rest": 9}, "states_at_the_fermi_level_per_eV_per_atom_of_its_element": {"La 5d": 0.48, "La 4f": 0.041, "Sc 3d": 0.89, "Sn 5s": 0.005, "Sn 5p": 0.089}}, "ground_state": {"method": "r²SCAN", "program": "our DFT code", "energy_above_hull_meV_per_atom": 0, "magnetic_order": "ferromagnetic"}, "notes_on_the_results": {"notes": ["Within 1.5 eV of the Fermi level the density of states, per eV and atom and averaged over about 0.1 eV, is highest (1.65) at the lower end of that range. Within 1.5 eV of the Fermi level it is lowest (0.51) at +0.10 eV."]}, "run_times": {"this_property": ["Our DFT code, r²SCAN single point with density of states (6 atoms, 8×8×8 k-mesh, 15×15×15 k-mesh for the density of states, spin-polarised): 38 s on 16 vCPUs (AMD EPYC)."]}}